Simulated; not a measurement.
{"property": "migration barrier, by several methods", "host": "Ge", "host_structure": "diamond-cubic", "defect": "interstitial Au", "charge": 1, "unpaired_electrons": 0, "definition": "The highest point of the lowest path that was found on which the guest can travel without end in at least one direction, counted from the defect's lowest form (a form is a relaxed local minimum), at a fixed charge and spin. As for diffusion in equilibrium, the path needn't pass through that form, though a guest that starts there has to get out of it first. The guest may take a host atom's site while that atom stays beside it (within 3.3 Å for the lowest form, unless the path has a lower one, and about 4.7 Å on the way, or 0.3 Å more in the larger cell). It leaves out the energy to form the defect, and any trapping at others. That path is r²SCAN's, for travel in all three dimensions. A rough first look in r²SCAN tried the charges +1, 0 and −1, and set aside 0, for which it had no lowest form that held its carriers. This one was taken as the lowest of the rest over part of the gap. It needn't be the stable one at a given Fermi level.", "in_every_method": "The structures are r²SCAN's, in fixed supercells on the host's r²SCAN lattice, and the other methods' values are at those. A method shares the doubts of those that it builds on. There is no zero-point, thermal or spin–orbit term, and the two functionals have no added dispersion term. The values are for supercells with no spin polarisation, and a state with opposite moments on two parts of the defect can be lower. A charged cell has a uniform background, and no correction, which would nearly cancel in a barrier.", "check_against_measurements": "The measured barriers were of guests and vacancies, mostly in silicon, all under 2.1 eV, and none of a halogen. RPA+ and CCSD(T) came no nearer than r²SCAN. The search can miss a lower form or path, which no later method would mend, and a measured barrier can include trapping or be along a harder direction.", "methods": [{"method": "r²SCAN", "program": "dft", "how": "Plane-wave PAW DFT, on the host's r²SCAN lattice, with the supercell fixed and all atoms free. Forms were relaxed from many starts and joined by climbing-image elastic bands, in r²SCAN at 420 eV, in 64 sites with 2×2×2 k-points. The search then went on from its low forms and hops in 216 sites with one mean-value k-point. In all it took 42 relaxations and 14 bands in r²SCAN. r²SCAN's barrier is from single points on the deciding structures, at 520 eV with 2×2×2 k-points. Those runs were made earlier, and aren't among the times below.", "known_error": "It missed 20 measured barriers in covalent semiconductors by 0.11 eV on average (at worst 0.75 too low).", "barrier_eV": 0.25}, {"method": "HSE06", "program": "dft", "how": "r²SCAN's value, plus the change from r²SCAN to HSE06 in self-consistent single points, in 64 sites at 520 eV with 2×2×2 k-points.", "known_error": "It missed 20 measured barriers in covalent semiconductors by 0.14 eV on average (at worst 0.76 too low).", "barrier_eV": 0.16}, {"method": "RPA+ on r²SCAN's orbitals", "program": "dft", "how": "r²SCAN's value, plus the change from r²SCAN to exact exchange with random-phase correlation and a local short-range correction, evaluated once on r²SCAN's orbitals. That is for the whole cell of 64 sites at 500 eV, without the cores' correlation, at the one k-point (½, ½, 0).", "known_error": "It missed 19 measured barriers in covalent semiconductors by 0.11 eV on average (at worst 0.78 too low). Another k-point moved its change by up to 0.24 eV in a test with a small gap, and by 0.03 or less in four others.", "barrier_eV": 0.19, "each_run_with_its_scf": ["39.3 minutes on 32 vCPUs, with 26 GiB", "34.7 minutes on 32 vCPUs, with 26 GiB"]}, {"method": "RPA+ on HSE06's orbitals", "program": "dft", "how": "HSE06's value, plus the change from HSE06 to exact exchange with random-phase correlation and a local short-range correction, evaluated once on HSE06's orbitals. That is for the whole cell of 64 sites at 500 eV, without the cores' correlation, at the one k-point (½, ½, 0).", "known_error": "It missed 20 measured barriers in covalent semiconductors by 0.11 eV on average (at worst 0.77 too low). Other k-points moved its change by up to 0.05 eV in five hops in Si and Ge.", "doubts": ["Some of these results are doubtful; see the notes after them."], "barrier_eV": 0.18, "each_run_with_its_scf": ["49.0 minutes on 32 vCPUs, with 34 GiB", "43.2 minutes on 32 vCPUs, with 34 GiB"], "notes_on_the_results": {"doubts": ["The program warned of gap_may_close, as given below."]}}, {"method": "CCSD(T) embedded in RPA+", "program": "dft", "how": "The value in RPA+ on HSE06's orbitals, plus the change when coupled cluster with singles, doubles and perturbative triples replaces it for a region around the defect, in the same cell and at the same k-point. It keeps about 8 to 11 virtual natural orbitals for each occupied one, with an MP2 correction for more. The rest of the crystal stays in RPA+.", "known_error": "It missed 20 measured barriers in covalent semiconductors by 0.11 eV on average (at worst 0.73 too low). A larger region or more virtual orbitals moved it by up to 0.03 eV in five simple closed-shell hops.", "why_null": "It wasn't run, since a region of whole shells, with all the nearest neighbours of the atoms that change, would have over about 48 occupied orbitals, the limit that was set for these machines' memory.", "barrier_eV": null}], "warnings_in_those_runs": {"gap_may_close": "In an SCF for embedding: The band gap may be spurious or overestimated because this calculation uses exact exchange with too few k-points."}, "structures": {"about": "r²SCAN's places in the smaller cell, in Å, of the atoms near the change, at the minimum and then at the saddle, where like atoms are paired by nearness. The saddle needn't lie beside the minimum, so the arrows needn't show a single hop, and an atom's periodic image may be nearer to the guest than the place that is shown.", "unit_cell_ang": [[5.675, 0.0, 0.0], [0.0, 5.675, 0.0], [0.0, 0.0, 5.675]], "supercell_ang": [[0.0, -11.35, 0.0], [-11.35, 0.0, 0.0], [0.0, 0.0, -11.35]], "atoms": ["Au 0.00 0.00 0.00 → -0.57 -0.71 -0.71", "Ge 0.78 -2.29 0.78 → 0.80 -2.23 0.82", "Ge 2.29 -0.77 -0.78 → 2.19 -0.70 -0.71", "Ge -2.29 0.78 0.77 → -2.19 0.77 0.76", "Ge -0.77 -0.77 2.30 → -0.70 -0.72 2.19", "Ge 0.78 0.79 -2.29 → 0.80 0.83 -2.24", "Ge -0.77 2.30 -0.78 → -0.70 2.19 -0.73", "Ge -2.09 -2.08 -2.09 → -2.19 -2.17 -2.18", "Ge -0.70 -3.57 -0.70 → -0.70 -3.60 -0.69", "Ge -0.70 -0.69 -3.58 → -0.71 -0.68 -3.61", "Ge -3.58 -0.69 -0.70 → -3.60 -0.70 -0.71"]}, "run_times": ["r²SCAN single point, in the DFT code, 2 runs (65 atoms): 32 s each on 16 vCPUs (AMD EPYC).", "HSE06 single point, in the DFT code, 2 runs (65 atoms): 352 to 366 s each on 16 vCPUs (AMD EPYC).", "RPA+ single point on r²SCAN's orbitals, in the DFT code, 2 runs (65 atoms): 2,082 to 2,360 s each on 32 vCPUs (AMD EPYC).", "RPA+ single point on HSE06's orbitals, in the DFT code, 2 runs (65 atoms): 2,591 to 2,942 s each on 32 vCPUs (AMD EPYC)."]}